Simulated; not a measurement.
{"series": "Selective deposition: Hf(MeCp)₂Me(OMe) [methoxo(methyl)bis(methylcyclopentadienyl)hafnium] on a layer of Hacac [acetylacetone (enol)] on each surface", "what_changes": "the surface", "about": "These values are gathered from the members' own records, and the series may have further members that aren't given here. A pair of members is compared in the methods that have both. The methods disagree on it if two put it in opposite orders, each by more than any stated margin, and it's otherwise too close to tell if one is within that margin. Signs are counted likewise. A percentage is null where the mean size is within the margin. Agreement between methods doesn't show that they're right.", "quantities": [{"quantity": "the whole precursor's adsorption energy on the full layer, in eV", "methods_and_checks": ["Plane-wave PAW DFT on slabs in the DFT code. Learned potentials proposed the structures, r²SCAN+rVV10 converged them, and any other method is a single point on those. Energies have no zero-point terms. Each member has the fastest of its searched reactions, by transition-state theory at 250 °C and 10 Pa, so the sort can change along the series. A product can fall back until its by-product leaves, or until a further step uses it up, which is assumed to take a second. An H atom that splits off an arriving molecule on a metal is assumed not to return. The layer is one packing in a small periodic cell, on an ideal slab, and a missing molecule repeats in every cell. A real layer has a range of gaps, and boundaries and dirt, and can spread aside to make room. A co-reactant can also change it, as by hydrolysing a silane's remaining ligands. So these numbers don't say whether a real film grows. No barrier in a layer has been checked against a measurement. Forty cases on layers were searched again, from another seed and with twice the effort. In r²SCAN+rVV10, 76 bound states moved by 0.06 eV on average (5% of the binding), and three were lower by 0.2 to 0.9 eV. 126 reactions' tops moved by 0.15 eV (13% of their mean distance from the gas's level): 12 were lower by 0.2 to 1.3 eV, and 14 higher by 0.2 to 1.0. So the fastest rate at 250 °C moved over a hundredfold on 17 of 75 faces. Both searches share their potentials and their rules for sites, and can miss the same path. These are calculated steps on ideal slabs, and no forecast of whether or where a film grows, even where the methods agree. A rule that we built on such steps called 22 of 50 published cases of selective deposition rightly (44%), where always saying “no selectivity” gets 25."], "members": [{"member": "amorphous HfO₂ with 6.7 OH per nm²", "r²SCAN+rVV10": -0.74, "rev-vdW-DF2": -0.67, "optB88-vdW": -1.01, "HSE06-D3(BJ)": -0.81, "ωB97M-V": -0.86}, {"member": "amorphous Si₃N₄ with 4.3 NH₂ and 4.3 NH per nm²", "r²SCAN+rVV10": -0.81, "rev-vdW-DF2": -0.72, "optB88-vdW": -1.01, "HSE06-D3(BJ)": -0.83, "ωB97M-V": -0.92}, {"member": "bare Ru(0001)", "r²SCAN+rVV10": -1.01, "rev-vdW-DF2": -0.86, "optB88-vdW": -1.21}, {"member": "bare W(110)", "r²SCAN+rVV10": -0.82, "rev-vdW-DF2": -0.68, "optB88-vdW": -0.98}]}, {"quantity": "the energy of the fastest reaction's top on the full layer, from the reactants, in eV", "methods_and_checks": ["Plane-wave PAW DFT on slabs in the DFT code. Learned potentials proposed the structures, r²SCAN+rVV10 converged them, and any other method is a single point on those. Energies have no zero-point terms. Each member has the fastest of its searched reactions, by transition-state theory at 250 °C and 10 Pa, so the sort can change along the series. A product can fall back until its by-product leaves, or until a further step uses it up, which is assumed to take a second. An H atom that splits off an arriving molecule on a metal is assumed not to return. The layer is one packing in a small periodic cell, on an ideal slab, and a missing molecule repeats in every cell. A real layer has a range of gaps, and boundaries and dirt, and can spread aside to make room. A co-reactant can also change it, as by hydrolysing a silane's remaining ligands. So these numbers don't say whether a real film grows. No barrier in a layer has been checked against a measurement. Forty cases on layers were searched again, from another seed and with twice the effort. In r²SCAN+rVV10, 76 bound states moved by 0.06 eV on average (5% of the binding), and three were lower by 0.2 to 0.9 eV. 126 reactions' tops moved by 0.15 eV (13% of their mean distance from the gas's level): 12 were lower by 0.2 to 1.3 eV, and 14 higher by 0.2 to 1.0. So the fastest rate at 250 °C moved over a hundredfold on 17 of 75 faces. Both searches share their potentials and their rules for sites, and can miss the same path. These are calculated steps on ideal slabs, and no forecast of whether or where a film grows, even where the methods agree. A rule that we built on such steps called 22 of 50 published cases of selective deposition rightly (44%), where always saying “no selectivity” gets 25."], "members": [{"member": "amorphous HfO₂ with 6.7 OH per nm²", "note": "[C₅H₇O₂]* + Hf(MeCp)₂Me(OMe) → Me* + [C₅H₇O₂]Hf(MeCp)₂(OMe)*, where the inhibitor's group is in square brackets. Its product has no bond to the surface, and may desorb. Somewhere on its path other bonds changed too, or an inhibitor was pushed up.", "r²SCAN+rVV10": 1.35, "rev-vdW-DF2": 1.48, "optB88-vdW": 1.09, "HSE06-D3(BJ)": 1.35, "ωB97M-V": 1.19}, {"member": "amorphous Si₃N₄ with 4.3 NH₂ and 4.3 NH per nm²", "note": "[C₅H₇O₂]* + Hf(MeCp)₂Me(OMe) → Me* + [C₅H₇O₂]Hf(MeCp)₂(OMe), where the inhibitor's group is in square brackets. Its top is a constrained structure, and no saddle.", "r²SCAN+rVV10": 5.14, "rev-vdW-DF2": 5.2, "optB88-vdW": 4.91, "HSE06-D3(BJ)": 5.29, "ωB97M-V": 5.05}, {"member": "bare Ru(0001)", "note": "[C₅H₆O₂]H* + Hf(MeCp)₂Me(OMe) → [C₅H₆O₂]Hf(MeCp)₂(OMe)* + CH₄, where the inhibitor's group is in square brackets.", "r²SCAN+rVV10": 0.43, "rev-vdW-DF2": 0.5, "optB88-vdW": 0.14}, {"member": "bare W(110)", "note": "Hf(MeCp)₂Me(OMe) → C₁₄H₁₉HfO* + H*, by C–H scission.", "r²SCAN+rVV10": 1.0, "rev-vdW-DF2": 1.19, "optB88-vdW": 1.03}]}, {"quantity": "the whole precursor's adsorption energy on the layer with one molecule missing, in eV", "methods_and_checks": ["Plane-wave PAW DFT on slabs in the DFT code. Learned potentials proposed the structures, r²SCAN+rVV10 converged them, and any other method is a single point on those. Energies have no zero-point terms. Each member has the fastest of its searched reactions, by transition-state theory at 250 °C and 10 Pa, so the sort can change along the series. A product can fall back until its by-product leaves, or until a further step uses it up, which is assumed to take a second. An H atom that splits off an arriving molecule on a metal is assumed not to return. The layer is one packing in a small periodic cell, on an ideal slab, and a missing molecule repeats in every cell. A real layer has a range of gaps, and boundaries and dirt, and can spread aside to make room. A co-reactant can also change it, as by hydrolysing a silane's remaining ligands. So these numbers don't say whether a real film grows. No barrier in a layer has been checked against a measurement. Forty cases on layers were searched again, from another seed and with twice the effort. In r²SCAN+rVV10, 76 bound states moved by 0.06 eV on average (5% of the binding), and three were lower by 0.2 to 0.9 eV. 126 reactions' tops moved by 0.15 eV (13% of their mean distance from the gas's level): 12 were lower by 0.2 to 1.3 eV, and 14 higher by 0.2 to 1.0. So the fastest rate at 250 °C moved over a hundredfold on 17 of 75 faces. Both searches share their potentials and their rules for sites, and can miss the same path. These are calculated steps on ideal slabs, and no forecast of whether or where a film grows, even where the methods agree. A rule that we built on such steps called 22 of 50 published cases of selective deposition rightly (44%), where always saying “no selectivity” gets 25."], "members": [{"member": "amorphous HfO₂ with 6.7 OH per nm²", "r²SCAN+rVV10": -0.86, "rev-vdW-DF2": -0.75, "optB88-vdW": -1.12, "HSE06-D3(BJ)": -0.93, "ωB97M-V": -0.98}, {"member": "amorphous Si₃N₄ with 4.3 NH₂ and 4.3 NH per nm²", "r²SCAN+rVV10": -0.91, "rev-vdW-DF2": -0.8, "optB88-vdW": -1.2, "HSE06-D3(BJ)": -0.94, "ωB97M-V": -1.09}, {"member": "bare Ru(0001)", "r²SCAN+rVV10": -1.29, "rev-vdW-DF2": -0.98, "optB88-vdW": -1.26}, {"member": "bare W(110)", "r²SCAN+rVV10": -1.73, "rev-vdW-DF2": -1.35, "optB88-vdW": -1.35}]}, {"quantity": "the energy of the fastest reaction's top on the layer with one molecule missing, from the reactants, in eV", "methods_and_checks": ["Plane-wave PAW DFT on slabs in the DFT code. Learned potentials proposed the structures, r²SCAN+rVV10 converged them, and any other method is a single point on those. Energies have no zero-point terms. Each member has the fastest of its searched reactions, by transition-state theory at 250 °C and 10 Pa, so the sort can change along the series. A product can fall back until its by-product leaves, or until a further step uses it up, which is assumed to take a second. An H atom that splits off an arriving molecule on a metal is assumed not to return. The layer is one packing in a small periodic cell, on an ideal slab, and a missing molecule repeats in every cell. A real layer has a range of gaps, and boundaries and dirt, and can spread aside to make room. A co-reactant can also change it, as by hydrolysing a silane's remaining ligands. So these numbers don't say whether a real film grows. No barrier in a layer has been checked against a measurement. Forty cases on layers were searched again, from another seed and with twice the effort. In r²SCAN+rVV10, 76 bound states moved by 0.06 eV on average (5% of the binding), and three were lower by 0.2 to 0.9 eV. 126 reactions' tops moved by 0.15 eV (13% of their mean distance from the gas's level): 12 were lower by 0.2 to 1.3 eV, and 14 higher by 0.2 to 1.0. So the fastest rate at 250 °C moved over a hundredfold on 17 of 75 faces. Both searches share their potentials and their rules for sites, and can miss the same path. These are calculated steps on ideal slabs, and no forecast of whether or where a film grows, even where the methods agree. A rule that we built on such steps called 22 of 50 published cases of selective deposition rightly (44%), where always saying “no selectivity” gets 25."], "members": [{"member": "amorphous HfO₂ with 6.7 OH per nm²", "note": "O–H* + Hf(MeCp)₂Me(OMe) → O–Hf(MeCp)₂(OMe)* + CH₄. Somewhere on its path other bonds changed too, or an inhibitor was pushed up.", "r²SCAN+rVV10": 1.16, "rev-vdW-DF2": 1.21, "optB88-vdW": 0.77, "HSE06-D3(BJ)": 1.14, "ωB97M-V": 1.2}, {"member": "amorphous Si₃N₄ with 4.3 NH₂ and 4.3 NH per nm²", "note": "N–H* + Hf(MeCp)₂Me(OMe) → N–Hf(MeCp)₂(OMe)* + CH₄.", "r²SCAN+rVV10": 1.39, "rev-vdW-DF2": 1.41, "optB88-vdW": 1.0, "HSE06-D3(BJ)": 1.49, "ωB97M-V": 1.4}, {"member": "bare Ru(0001)", "note": "Hf(MeCp)₂Me(OMe) → C₁₄H₁₉HfO* + H*, by C–H scission.", "r²SCAN+rVV10": -0.22, "rev-vdW-DF2": 0.15, "optB88-vdW": 0.01}, {"member": "bare W(110)", "note": "Hf(MeCp)₂Me(OMe) → Hf(MeCp)₂(OMe)* + Me*. It rises to its products."}]}]}